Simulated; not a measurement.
{"formula": "Ca3Sb2", "space_group": "Pnma", "property": "effective masses", "method": {"name": "r²SCAN+rVV10 without spin–orbit coupling or phonons, as the bare bands' conductivity masses, averaged over each edge's carriers at 300 K", "program": "The DFT code and BoltzTraP2 26.3.1", "known_error": "In our tests against HSE06 with spin–orbit coupling, r²SCAN's mean masses were 8% off for the electrons of 12 semiconductors and 13% off for the holes of nine, which were mostly too light."}, "notes": ["A carrier's mass is the harmonic mean over directions.", "The distance to the next band is the least at one k-point, among the states within 0.1 eV of the edge.", "Spin–orbit coupling on its heavy atoms can change the masses markedly.", "Values are capped at 50 mₑ. A heavier mass is only rough, and the interpolation's noise can make it far too light.", "Coordinates of k are in the reciprocal axes of the conventional cell.", "The remaining notes are on the crystal's structure and ground state.", "Without spin–orbit coupling, a narrow gap in r²SCAN+rVV10 of a compound of Sb, Te, Hg or Tl can be too wide as well as too narrow.", "With spin–orbit coupling a gap in r²SCAN+rVV10 is usually too narrow, so it needn't be nearer the real one than the gap without."], "values": {"electron_mass_mₑ": 1.3, "electron_masses_by_direction_mₑ": {"along b": 0.75, "along a": 1.0, "along c": "over 50"}, "electron_density_of_states_mass_mₑ": 2.4, "effective_density_of_conduction_states_at_300_K_per_cm3": 9.6e+19, "conduction_bottom_at": "zone-boundary point k = (0, 0.5, 0)", "distance_to_the_next_conduction_band_eV": 0.0, "hole_mass_mₑ": 1.7, "hole_masses_by_direction_mₑ": {"along c": 0.99, "along a": 2.2, "along b": 3.6}, "hole_density_of_states_mass_mₑ": 3.6, "effective_density_of_valence_states_at_300_K_per_cm3": 1.7e+20, "valence_top_at": "Γ", "distance_to_the_next_valence_band_eV": 0.0}, "structure": {"cell": {"a": 8.032, "b": 4.617, "c": 17.163}, "sites": [["Ca", "4c", 0.016, 0.25, 0.1078], ["Ca", "4c", 0.1412, 0.25, 0.7192], ["Ca", "4c", 0.3643, 0.25, 0.9371], ["Sb", "4c", 0.1516, 0.25, 0.3011], ["Sb", "4c", 0.2673, 0.25, 0.5458]], "relaxed_in": "r²SCAN+rVV10", "starting_structure": "a guess, made by putting other elements into another crystal's structure, and relaxing or resizing it with learned potentials"}, "ground_state": {"method": "r²SCAN+rVV10", "program": "dft", "energy_above_hull_meV_per_atom": 3, "magnetic_order": "none"}, "notes_on_the_results": {"notes": ["Electrons, whose edge lies at the zone-boundary point k = (0, 0.5, 0): 0.75 mₑ along b, 1.04 along a and 70 along c, with a harmonic mean of 1.30. Their density-of-states mass, with all bands and valleys, is 2.45 mₑ. Two bands meet at the edge."]}, "run_times": {"this_property": ["r²SCAN+rVV10 single point with band energies, 6 runs (20 atoms, 18 k-points): from 17 s (bands at 24 k-points) to 97 s (bands at 320 k-points) on 16 vCPUs (AMD EPYC), summing to 6.3 min.", "r²SCAN+rVV10 single point with band energies (20 atoms, 18 k-points, bands at 2 k-points): 22 s on 4 vCPUs (AMD EPYC).", "BoltzTraP2, band interpolation and Boltzmann transport (20 atoms, 13 bands, 589 irreducible k-points): 10 s on 4 vCPUs (Intel Xeon).", "Together these used 1.7 vCPU-hours."]}}